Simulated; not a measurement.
{"property": "energy of a planar fault", "host": "GaAs", "host_structure": "zinc-blende", "fault": "antiphase boundary on (1 1 0)", "condition": "10×10²⁰ free holes per cm³", "series": ["The antiphase boundary on (1 1 0) in zinc-blende GaAs, by free carriers"], "definition": "The energy is the excess over the perfect crystal, for each unit of the fault's area. The two elements change places across the boundary, so that as built like atoms bond, as many of each. As it relaxed, its two sides moved 0.2 Å sideways from the ideal structure's. The carriers have a uniform background of opposite charge in place of dopants, in the neutral crystal's lattice. The smearing weakens their binding, and a deep level can draw only on the carriers of this short cell.", "method": "r²SCAN, with plane waves and PAW, in a periodic cell of 60 atoms with no vacuum, and two boundaries in its 60 Å. Its structure was searched for in the unstrained neutral crystal. The learned potential PET-MAD relaxed 4 shaken starts, and 4 in cells doubled in the plane. r²SCAN relaxed the ideal structure, the potential's lowest and a shake of the best, with the atoms and the cell's third vector free. No atom was added or removed. The best was then shaken and relaxed again with the free carriers, so a quite different form that this favours would be missed. The plane waves faded out smoothly about a cutoff of 390 eV, with Gaussian smearing of 0.1 eV, and energies are taken to zero width. It was relaxed on 13×9×1 k-points, and its energy is on 25×18×2. The DFT code's search for lower electronic states ran on each final structure, and included magnetic ones. HSE06, PBEsol and LDA repeated it as single points on r²SCAN's structures, at 300, 300 and 300 eV. The structures were scaled by 0.999 for PBEsol and 0.989 for LDA, which brings the pure host to that functional's own volume. HSE06 took the coarser mesh, and its energies add r²SCAN's change from that to the finer one. There is no spin–orbit coupling, and no vibration or temperature. Neighbours are listed out to 2.99 Å, or to 1.22 times the nearest one's distance if that is more.", "known_errors": "Boundaries of this sort haven't been checked against measurements. Cells half as long again moved 14 faults' energies by 1.2 mJ/m² (0.5%) on average, and at most by 9 (2.5%). A search with about three times the starts changed none of 19 boundaries drawn at random. The effect of strain or of carriers hasn't been checked against measurements.", "fault_energy_mJ_per_m2": {"r2SCAN": 414, "HSE06": 411, "PBEsol": 358, "LDA": 369}, "agreement": "The methods agree on the sign. They span 56, or 14% of their mean size.", "at_the_fault_r2SCAN": {"energy_for_each_cell_of_the_plane_meV": 586.4, "area_of_that_cell_ang2": 22.72, "on_the_coarser_mesh_mJ_per_m2": 412, "expansion_along_the_normal_ang": 0.027, "nearest_inequivalent_atoms": [{"element": "Ga", "height_ang": -5.05, "neighbours_ang": "1 As at 2.443, 2 As at 2.450, 1 As at 2.462", "bader_charge_e": 0.78}, {"element": "As", "height_ang": -5.01, "neighbours_ang": "3 Ga at 2.450, 1 Ga at 2.470", "bader_charge_e": -0.73}, {"element": "Ga", "height_ang": -3.03, "neighbours_ang": "3 As at 2.449, 1 As at 2.502", "bader_charge_e": 0.77}, {"element": "As", "height_ang": -3.02, "neighbours_ang": "3 Ga at 2.447, 1 Ga at 2.462", "bader_charge_e": -0.74}, {"element": "As", "height_ang": -1.03, "neighbours_ang": "1 As at 2.437, 2 Ga at 2.470, 1 Ga at 2.502", "bader_charge_e": -0.48}, {"element": "Ga", "height_ang": -0.96, "neighbours_ang": "1 Ga at 2.436, 1 As at 2.446, 2 As at 2.470", "bader_charge_e": 0.55}]}, "perfect_crystal_r2SCAN": {"space_group": "F-43m (216)", "unstrained_cell_to_which_the_indices_refer": {"a_ang": 5.668, "b_ang": 5.668, "c_ang": 5.668, "alpha": 90.0, "beta": 90.0, "gamma": 90.0}, "bulk_modulus_at_fixed_shape_and_sites_GPa": 72, "unstrained_gap_eV": 0.96, "atoms": [{"element": "Ga", "neighbours_ang": "4 As at 2.454", "bader_charge_e": 0.78}, {"element": "As", "neighbours_ang": "4 Ga at 2.454", "bader_charge_e": -0.73}]}, "structure_r2SCAN": {"space_group": "Pmma (51)", "cell_ang": [[4.008, 0.0, 0.0], [0.0, 5.668, 0.0], [0.0, 0.0, 60.172]], "atoms_ang": ["Ga 2.003 2.943 0.977", "As -0.001 4.360 0.981", "Ga -0.001 0.110 2.983", "As 2.003 1.526 2.982", "Ga 2.003 2.946 4.977", "As -0.001 4.361 4.993", "Ga -0.001 0.116 6.988", "As 2.003 1.528 6.986", "Ga 2.003 2.955 8.968", "As -0.001 4.365 9.011", "Ga -0.001 0.151 10.984", "As 2.003 1.556 10.994", "Ga 2.003 2.874 13.055", "As -0.001 4.317 12.985", "As -0.001 -0.060 15.052", "Ga 2.003 1.383 14.982", "As 2.003 2.701 17.043", "Ga -0.001 4.107 17.053", "As -0.001 -0.108 19.026", "Ga 2.003 1.302 19.068", "As 2.003 2.729 21.051", "Ga -0.001 4.141 21.048", "As -0.001 -0.104 23.044", "Ga 2.003 1.311 23.060", "As 2.003 2.731 25.055", "Ga -0.001 4.148 25.054", "As -0.001 -0.103 27.056", "Ga 2.003 1.315 27.060", "As 2.003 2.731 29.061", "Ga -0.001 4.149 29.061", "As -0.001 -0.103 31.067", "Ga 2.003 1.315 31.063", "As 2.003 2.731 33.068", "Ga -0.001 4.148 33.069", "As -0.001 -0.104 35.079", "Ga 2.003 1.311 35.063", "As 2.003 2.729 37.072", "Ga -0.001 4.141 37.074", "As -0.001 -0.108 39.097", "Ga 2.003 1.302 39.054", "As 2.003 2.701 41.080", "Ga -0.001 4.107 41.070", "As -0.001 -0.060 43.071", "Ga 2.003 1.383 43.141", "Ga 2.003 2.874 45.068", "As -0.001 4.317 45.138", "Ga -0.001 0.151 47.139", "As 2.003 1.556 47.129", "Ga 2.003 2.955 49.154", "As -0.001 4.365 49.112", "Ga -0.001 0.116 51.134", "As 2.003 1.528 51.137", "Ga 2.003 2.946 53.146", "As -0.001 4.361 53.130", "Ga -0.001 0.110 55.140", "As 2.003 1.526 55.141", "Ga 2.003 2.943 57.146", "As -0.001 4.360 57.142", "Ga -0.001 0.108 59.147", "As 2.003 1.526 59.147"]}, "notes_on_the_results": {"doubts": ["In HSE06 the DFT code warned of excitonic_instability. That is a numerical caution on a cell with little or no gap, and not a finding."]}, "run_times": ["r²SCAN relaxation of the perfect crystal, in the DFT code (2 atoms): 9 s on 8 vCPUs (AMD EPYC).", "a search of a boundary's structures on the learned potential PET-MAD (60 atoms): 38 s on 16 vCPUs (AMD EPYC).", "r²SCAN relaxation of a fault, with single points of it and of the perfect crystal, in the DFT code (60 atoms): 899 s on 16 vCPUs (AMD EPYC).", "r²SCAN relaxation of a fault under its strain or carriers, with single points of it and of the perfect crystal, in the DFT code, in which at least one calculation stopped for want of memory (60 atoms): 5,605 s on 16 vCPUs (Intel Xeon).", "HSE06 single points on r²SCAN's structures, in the DFT code (60 atoms): 1,863 s on 32 vCPUs (AMD EPYC 9755).", "PBEsol search for the perfect crystal's volume, in the DFT code (2 atoms): 3 s on 8 vCPUs (AMD EPYC).", "PBEsol single points on r²SCAN's structures, in the DFT code (60 atoms): 477 s on 32 vCPUs (Intel Xeon).", "LDA search for the perfect crystal's volume, in the DFT code (2 atoms): 4 s on 8 vCPUs (AMD EPYC).", "LDA single points on r²SCAN's structures, in the DFT code (60 atoms): 308 s on 32 vCPUs (AMD EPYC 9755)."]}